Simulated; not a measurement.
{"subject": "Diffusion of Ni along the Σ5 (210)[001] symmetric tilt boundary of Al (fcc)", "series": ["Solutes and the host's own atoms diffusing along the Σ5 (210)[001] symmetric tilt boundary of Al (fcc), in which the moving element changes", "Diffusion of Ni along grain boundaries of Al (fcc), in which the boundary changes", "Diffusion of Ni along the Σ5 (210)[001] symmetric tilt boundary of metals, in which the host changes"], "method": "Plane-wave PAW r²SCAN, at a cutoff of 480 eV, with no spin–orbit coupling, zero-point energy, tunnelling or entropy. The periodic cell has 160 sites and one defect, 8.9 Å from its images. Its size is fixed, as are the atoms at its second boundary, 14.8 Å away. The perfect crystal's cell has 108 sites, and meshes that are about as dense. A learned potential proposed the defect's forms and the hops between them, some of several atoms at once, within about 4.5 Å of the boundary. An optimiser of ours then relaxed on r²SCAN's forces the forms that might be lowest, and the forms and saddles of the lowest routes, aiming at 0.03 eV/Å, on 4 k-points and with a Gaussian smearing of 0.25 eV. It passed by those of the host's hops that the potential, corrected by the case's DFT results, put about 0.3 eV or more under their route's top. For some lesser hop it found only a path that stays under the route's top, and no saddle. Each relaxed hop was traced from end to end, in steps that move no atom by more than about 1 Å, so a short one may have no points but its ends and its top. No frequencies were calculated. Each energy is a single point on 21 k-points, with a search for lower electronic states, extrapolated from a smearing of 0.15 eV. There the program solves a few k-points and interpolates to the rest, and the search's trials take a coarser mesh. The other methods are such single points on r²SCAN's deciding structures, on 21 k-points, scaled to their own volume of Al: PBEsol (360 eV, lengths × 1.0048) and RPBE (360 eV, lengths × 1.0177). Lengths, charges and moments are r²SCAN's. A route is a chain of hops that carries Ni on without end, at least partly along the named direction, and its migration barrier is its highest point over that defect's lowest form. A guest and its vacancy or extra atom travel together, within about half the cell's width, so routes on which they part are left out. Each activation energy counts from the lowest state in its own cell, so where the boundary binds the mover it can have a higher one than the crystal and still carry more. An activation energy adds the cost of forming that defect from the lowest state of Ni in the same cell, with the host's atoms taken from or given to the perfect crystal.", "known_errors": "In random cases without a gap, a second search, twice as hard and on another potential, changed the easiest direction's value by 0.03 eV on average (2% of the mean value), and by over 0.1 eV in 4 of 32, and the other direction's by 0.02 eV on average (1% of the mean value), and by over 0.1 eV in 3 of 32. In tests, mostly of metals' grain boundaries, a new search in a cell of about twice the area changed the easiest direction's value by 0.15 eV on average (8% of the mean value), and by over 0.1 eV in 7 of 12, and the other direction's by 0.13 eV on average (6% of the mean value), and by over 0.1 eV in 3 of 11. One ordered boundary or interface at 0 K isn't a real one, which is more disordered and has many routes.", "lab_check": "This sort missed its lab check, of activation energies in metals. Differences between guests in one metal were off by 0.41 eV, or 148% of their measured size. Differences between metals' self-diffusion were off by 0.50 eV, or 54% of their measured size. Most guests' measurements are of the triple product, which includes segregation, and were compared with the route's top over the guest in the perfect crystal. The median of three of our higher-energy boundaries stood for a polycrystal. Each was taken in its easiest direction, though a real polycrystal needs the harder ones too.", "clean_boundary": {"method": "r²SCAN", "crystal": "fcc", "sigma": 5, "disorientation_deg": 36.87, "energy_J_m2": 0.65, "excess_volume_A": 0.49, "work_of_separation_J_m2": 1.67, "roomiest_hole_radius_A": 2.34, "roomiest_hole_radius_in_the_bulk_A": 2.0, "repeat_in_coincidence_cells": 1, "found_by": "A search of 1,592 trials on interatomic potentials, ranked by the learned PET-MAD, varied the grains' slide, the boundary's number of atoms and its repeat, at the crystal's composition. r²SCAN relaxed the lowest candidates, and this is the lowest of those that ended soundly, or the simplest that ties with it."}, "in_the_perfect_crystal": [{"defect": "Ni on a site", "searched": {"PET-MAD": {"starts": 5, "forms": 1}, "r²SCAN": {"forms": 1}}, "forms": [{"form": "A", "Ni": {"neighbours_A": {"Al": [2.74, 2.75, 2.75, 2.75, 2.75, 2.75, 2.75, 2.75, 2.76, 2.76, 2.76, 2.76]}, "next_atom_beyond_those_A": 4.0, "Voronoi_volume_A3": 14.7, "from_the_nearest_Al_site_A": 0.01, "moment_muB": -0.0}, "over_the_lowest_form_eV": {"r²SCAN": 0.0}}], "lowest_form_over_the_lowest_state_of_Ni_here_eV": {"r²SCAN": 0.0, "PBEsol": 0.0, "RPBE": 0.0}}, {"defect": "Ni in place of Al, with one Al vacancy", "searched": {"PET-MAD": {"starts": 20, "forms": 4, "paths": 6}, "r²SCAN": {"forms": 4, "paths": 1}}, "forms": [{"form": "A", "Ni": {"neighbours_A": {"Al": [2.61, 2.66, 2.66, 2.67, 2.68, 2.74, 2.75, 2.75, 2.75, 2.76, 2.78]}, "next_atom_beyond_those_A": 3.9, "Voronoi_volume_A3": 14.9, "from_the_nearest_Al_site_A": 0.16, "moment_muB": -0.0}, "emptiest_Al_site_before_it_was_emptied": {"neighbours_A": {"Al": [2.82, 2.82, 2.82, 2.82, 2.82, 2.82, 2.82, 2.82, 2.82, 2.82, 2.82, 2.82]}, "next_atom_beyond_those_A": 3.99, "Voronoi_volume_A3": 15.9}, "nearest_atom_to_that_site_now_A": 2.67, "Ni_to_that_A": 2.98, "over_the_lowest_form_eV": {"r²SCAN": 0.0}}, {"form": "B", "Ni": {"neighbours_A": {"Al": [2.72, 2.72, 2.73, 2.73, 2.73, 2.75, 2.76, 2.77, 2.77, 2.78, 2.78, 2.81]}, "next_atom_beyond_those_A": 3.97, "Voronoi_volume_A3": 14.8, "from_the_nearest_Al_site_A": 0.05, "moment_muB": 0.0}, "emptiest_Al_site_before_it_was_emptied": {"neighbours_A": {"Al": [2.82, 2.82, 2.82, 2.82, 2.82, 2.82, 2.82, 2.82, 2.82, 2.82, 2.82, 2.82]}, "next_atom_beyond_those_A": 3.99, "Voronoi_volume_A3": 15.9}, "nearest_atom_to_that_site_now_A": 2.78, "Ni_to_that_A": 5.6, "over_the_lowest_form_eV": {"r²SCAN": 0.02}}], "lowest_form_over_the_lowest_state_of_Ni_here_eV": {"r²SCAN": 0.74, "PBEsol": 0.74, "RPBE": 0.63}, "main_hops": [{"hop": 1, "between_forms": ["A", "A"], "atoms_that_move_A": [["Ni", 3.14]], "Ni_at_the_top": {"neighbours_A": {"Al": [2.32, 2.32, 2.5, 2.5, 2.56, 2.56]}, "next_atom_beyond_those_A": 3.52, "Voronoi_volume_A3": 17.4, "moment_muB": 0.0}, "top_over_its_two_ends_eV": {"r²SCAN": [1.01, 1.01]}, "top_over_the_lowest_form_eV": {"r²SCAN": 1.01}}], "lowest_route_in_any_direction": {"hops_in_a_repeat": 4, "repeat_A": 2.83, "highest_hop": 1, "migration_barrier_eV": {"r²SCAN": 1.01, "PBEsol": 0.89, "RPBE": 0.81}}}, {"defect": "Ni as an interstitial, or on a site beside an interstitial Al atom", "searched": {"PET-MAD": {"starts": 39, "forms": 8, "paths": 23}, "r²SCAN": {"forms": 1, "paths": 1}}, "forms": [{"form": "A", "Ni": {"neighbours_A": {"Al": [2.25, 2.25, 2.25, 2.25, 2.26, 2.26]}, "next_atom_beyond_those_A": 3.46, "Voronoi_volume_A3": 11.4, "from_the_nearest_Al_site_A": 1.98, "moment_muB": 0.0}, "over_the_lowest_form_eV": {"r²SCAN": 0.0}}], "lowest_form_over_the_lowest_state_of_Ni_here_eV": {"r²SCAN": 1.17, "PBEsol": 0.83, "RPBE": 0.89}, "main_hops": [{"hop": 1, "between_forms": ["A", "A"], "atoms_that_move_A": [["Ni", 2.81]], "Ni_at_the_top": {"neighbours_A": {"Al": [2.14, 2.14, 2.43, 2.43, 2.43, 2.43]}, "next_atom_beyond_those_A": 3.04, "Voronoi_volume_A3": 12.0, "moment_muB": 0.0}, "top_over_its_two_ends_eV": {"r²SCAN": [1.09, 1.09]}, "top_over_the_lowest_form_eV": {"r²SCAN": 1.09}}], "lowest_route_in_any_direction": {"hops_in_a_repeat": 1, "repeat_A": 2.83, "highest_hop": 1, "migration_barrier_eV": {"r²SCAN": 1.09, "PBEsol": 1.0, "RPBE": 0.93}}}], "at_the_boundary": [{"defect": "Ni on a site", "searched": {"PET-MAD": {"starts": 21, "forms": 5}, "r²SCAN": {"forms": 1}}, "forms": [{"form": "A", "Ni": {"height_A": 1.37, "neighbours_A": {"Al": [2.43, 2.43, 2.5, 2.5, 2.5, 2.5, 2.58, 2.59, 2.59]}, "next_atom_beyond_those_A": 3.6, "Voronoi_volume_A3": 12.5, "from_the_nearest_Al_site_A": 0.54, "moment_muB": 0.0}, "host_atoms_well_off_their_sites": 2, "over_the_lowest_form_eV": {"r²SCAN": 0.0}}], "lowest_form_over_the_lowest_state_of_Ni_here_eV": {"r²SCAN": 0.39, "PBEsol": 0.26, "RPBE": 0.25}}, {"defect": "Ni in place of Al, with one Al vacancy", "searched": {"PET-MAD": {"starts": 115, "forms": 135, "paths": 473}, "r²SCAN": {"forms": 27, "paths": 20, "further_tops_looked_at": 27}}, "forms": [{"form": "A", "Ni": {"height_A": 1.23, "neighbours_A": {"Al": [2.42, 2.44, 2.44, 2.48, 2.52, 2.52, 2.52, 2.53, 2.53]}, "next_atom_beyond_those_A": 3.59, "Voronoi_volume_A3": 12.1, "from_the_nearest_Al_site_A": 0.49, "moment_muB": 0.0}, "emptiest_Al_site_before_it_was_emptied": {"height_A": 2.91, "neighbours_A": {"Al": [2.73, 2.73, 2.81, 2.82, 2.82, 2.83, 2.83, 2.84, 2.86, 2.86, 2.86, 3.05]}, "next_atom_beyond_those_A": 3.92, "Voronoi_volume_A3": 16.1}, "nearest_atom_to_that_site_now_A": 1.99, "Ni_to_that_A": 4.38, "host_atoms_well_off_their_sites": 9, "over_the_lowest_form_eV": {"r²SCAN": 0.0}}, {"form": "B", "Ni": {"height_A": 1.38, "neighbours_A": {"Al": [2.43, 2.44, 2.48, 2.49, 2.52, 2.55, 2.57, 2.57, 2.59]}, "next_atom_beyond_those_A": 3.57, "Voronoi_volume_A3": 12.5, "from_the_nearest_Al_site_A": 0.53, "moment_muB": -0.0}, "emptiest_Al_site_before_it_was_emptied": {"height_A": 1.27, "neighbours_A": {"Al": [2.54, 2.73, 2.73, 2.73, 2.76, 2.78, 2.78, 2.94, 2.99, 2.99]}, "next_atom_beyond_those_A": 3.86, "Voronoi_volume_A3": 16.9}, "nearest_atom_to_that_site_now_A": 2.01, "Ni_to_that_A": 4.02, "host_atoms_well_off_their_sites": 2, "over_the_lowest_form_eV": {"r²SCAN": 0.09}}, {"form": "C", "Ni": {"height_A": 1.38, "neighbours_A": {"Al": [2.43, 2.43, 2.49, 2.49, 2.5, 2.53, 2.56, 2.57, 2.59]}, "next_atom_beyond_those_A": 3.56, "Voronoi_volume_A3": 12.4, "from_the_nearest_Al_site_A": 0.53, "moment_muB": -0.0}, "emptiest_Al_site_before_it_was_emptied": {"height_A": 1.27, "neighbours_A": {"Al": [2.54, 2.73, 2.73, 2.73, 2.76, 2.78, 2.78, 2.94, 2.99, 2.99]}, "next_atom_beyond_those_A": 3.86, "Voronoi_volume_A3": 16.9}, "nearest_atom_to_that_site_now_A": 2.11, "Ni_to_that_A": 4.84, "host_atoms_well_off_their_sites": 2, "over_the_lowest_form_eV": {"r²SCAN": 0.13}}, {"form": "D", "Ni": {"height_A": 0.05, "neighbours_A": {"Al": [2.35, 2.38, 2.39, 2.4, 2.48, 2.66, 2.68, 2.91]}, "next_atom_beyond_those_A": 3.14, "Voronoi_volume_A3": 14.1, "from_the_nearest_Al_site_A": 2.24, "moment_muB": -0.0}, "emptiest_Al_site_before_it_was_emptied": {"height_A": 1.27, "neighbours_A": {"Al": [2.54, 2.73, 2.73, 2.73, 2.76, 2.78, 2.78, 2.94, 2.99, 2.99]}, "next_atom_beyond_those_A": 3.86, "Voronoi_volume_A3": 16.9}, "nearest_atom_to_that_site_now_A": 2.16, "Ni_to_that_A": 2.42, "over_the_lowest_form_eV": {"r²SCAN": 0.49}}, {"form": "E", "Ni": {"height_A": 1.46, "neighbours_A": {"Al": [2.34, 2.36, 2.41, 2.43, 2.44, 2.46, 2.48, 2.59]}, "next_atom_beyond_those_A": 3.66, "Voronoi_volume_A3": 12.4, "from_the_nearest_Al_site_A": 1.61, "moment_muB": 0.0}, "emptiest_Al_site_before_it_was_emptied": {"height_A": 1.27, "neighbours_A": {"Al": [2.54, 2.73, 2.73, 2.73, 2.76, 2.78, 2.78, 2.94, 2.99, 2.99]}, "next_atom_beyond_those_A": 3.86, "Voronoi_volume_A3": 16.9}, "nearest_atom_to_that_site_now_A": 2.13, "Ni_to_that_A": 4.54, "host_atoms_well_off_their_sites": 6, "over_the_lowest_form_eV": {"r²SCAN": 0.62}}, {"form": "F", "Ni": {"height_A": 2.54, "neighbours_A": {"Al": [2.31, 2.4, 2.45, 2.51, 2.56, 2.61, 2.64, 2.77, 2.83]}, "next_atom_beyond_those_A": 3.22, "Voronoi_volume_A3": 13.3, "from_the_nearest_Al_site_A": 0.63, "moment_muB": -0.0}, "emptiest_Al_site_before_it_was_emptied": {"height_A": 1.27, "neighbours_A": {"Al": [2.54, 2.73, 2.73, 2.73, 2.76, 2.78, 2.78, 2.94, 2.99, 2.99]}, "next_atom_beyond_those_A": 3.86, "Voronoi_volume_A3": 16.9}, "nearest_atom_to_that_site_now_A": 2.19, "Ni_to_that_A": 5.19, "host_atoms_well_off_their_sites": 1, "over_the_lowest_form_eV": {"r²SCAN": 0.69}}], "lowest_form_over_the_lowest_state_of_Ni_here_eV": {"r²SCAN": 0.62, "PBEsol": 0.53, "RPBE": 0.48}, "main_hops": [{"hop": 1, "between_forms": ["D", "C"], "atoms_that_move_A": [["Ni", 2.73], ["Al", 0.93]], "Ni_at_the_top": {"height_A": 0.97, "neighbours_A": {"Al": [2.34, 2.36, 2.41, 2.48, 2.6, 2.61, 2.67, 2.79, 2.98]}, "next_atom_beyond_those_A": 3.53, "Voronoi_volume_A3": 13.8, "moment_muB": -0.0}, "top_over_its_two_ends_eV": {"r²SCAN": [0.44, 0.8]}, "top_over_the_lowest_form_eV": {"r²SCAN": 0.92}}, {"hop": 2, "between_forms": ["one that isn't listed", "B"], "atoms_that_move_A": [["Ni", 2.08], ["Al", 1.07]], "Ni_at_the_top": {"height_A": 1.54, "neighbours_A": {"Al": [2.37, 2.38, 2.41, 2.42, 2.49, 2.59, 2.72]}, "next_atom_beyond_those_A": 3.31, "Voronoi_volume_A3": 14.5, "moment_muB": -0.0}, "top_over_the_lowest_form_eV": {"r²SCAN": 1.0}}, {"hop": 3, "between_forms": ["one that isn't listed", "one that isn't listed"], "atoms_that_move_A": [["Al", 2.11], ["Al", 1.84]], "Al_at_the_top": {"height_A": 2.11, "neighbours_A": {"Ni": [2.51], "Al": [2.62, 2.64, 2.68, 2.75]}, "next_atom_beyond_those_A": 3.05, "Voronoi_volume_A3": 18.9, "moment_muB": -0.0}, "top_over_the_lowest_form_eV": {"r²SCAN": 1.02}}, {"hop": 4, "between_forms": ["one that isn't listed", "one that isn't listed"], "atoms_that_move_A": [["Ni", 3.06], ["Al", 0.97]], "Ni_at_the_top": {"height_A": 3.12, "neighbours_A": {"Al": [2.32, 2.32, 2.4, 2.4, 2.41, 2.42, 2.49]}, "next_atom_beyond_those_A": 3.47, "Voronoi_volume_A3": 13.6, "moment_muB": 0.0}, "top_over_the_lowest_form_eV": {"r²SCAN": 1.02}}, {"hop": 5, "between_forms": ["E", "F"], "atoms_that_move_A": [["Ni", 1.84], ["Al", 1.03], ["Al", 0.89], ["Al", 0.88], ["Al", 0.81]], "Ni_at_the_top": {"height_A": 2.14, "neighbours_A": {"Al": [2.32, 2.32, 2.32, 2.39, 2.46, 2.48, 2.63, 2.78, 2.96]}, "next_atom_beyond_those_A": 3.6, "Voronoi_volume_A3": 12.5, "moment_muB": 0.0}, "top_over_its_two_ends_eV": {"r²SCAN": [0.43, 0.37]}, "top_over_the_lowest_form_eV": {"r²SCAN": 1.05}}], "lowest_route_along_[001]": {"hops_in_a_repeat": 9, "repeat_A": {"[001]": 3.99, "[1-20]": 0.0}, "highest_hop": 1, "migration_barrier_eV": {"r²SCAN": 0.92, "PBEsol": 0.89, "RPBE": 0.79}}, "lowest_route_along_[1-20]": {"highest_hop": 5, "migration_barrier_eV": {"r²SCAN": 1.05, "PBEsol": 1.02, "RPBE": 0.93}}}, {"defect": "Ni as an interstitial, or on a site beside an interstitial Al atom", "searched": {"PET-MAD": {"starts": 112, "forms": 34, "paths": 634}, "r²SCAN": {"forms": 8, "paths": 9, "further_tops_looked_at": 15}}, "forms": [{"form": "A", "Ni": {"height_A": 0.0, "neighbours_A": {"Al": [2.39, 2.4, 2.48, 2.48, 2.48, 2.48, 2.52, 2.67, 2.67]}, "next_atom_beyond_those_A": 3.37, "Voronoi_volume_A3": 12.4, "from_the_nearest_Al_site_A": 2.25, "moment_muB": 0.0}, "over_the_lowest_form_eV": {"r²SCAN": 0.0}}, {"form": "B", "Ni": {"height_A": 0.01, "neighbours_A": {"Al": [2.32, 2.33, 2.34, 2.34, 2.35, 2.35]}, "next_atom_beyond_those_A": 3.49, "Voronoi_volume_A3": 13.5, "from_the_nearest_Al_site_A": 2.0, "moment_muB": 0.0}, "over_the_lowest_form_eV": {"r²SCAN": 0.9}}, {"form": "C", "Ni": {"height_A": 1.53, "neighbours_A": {"Al": [2.4, 2.45, 2.51, 2.53, 2.56, 2.57, 2.63, 2.7, 2.72]}, "next_atom_beyond_those_A": 3.53, "Voronoi_volume_A3": 13.8, "from_the_nearest_Al_site_A": 0.37, "moment_muB": -0.0}, "Al_atom_farthest_off_a_site": {"height_A": 0.1, "neighbours_A": {"Ni": [2.4], "Al": [2.55, 2.57, 2.59, 2.63, 2.64, 2.66, 2.85, 2.92, 2.99]}, "next_atom_beyond_those_A": 3.24, "Voronoi_volume_A3": 14.3, "from_the_nearest_Al_site_A": 2.29}, "Ni_to_that_A": 2.4, "host_atoms_well_off_their_sites": 1, "over_the_lowest_form_eV": {"r²SCAN": 0.91}}, {"form": "D", "Ni": {"height_A": 0.53, "neighbours_A": {"Al": [2.29, 2.33, 2.4, 2.41, 2.44, 2.6, 2.68, 2.71]}, "next_atom_beyond_those_A": 3.85, "Voronoi_volume_A3": 13.5, "from_the_nearest_Al_site_A": 1.47, "moment_muB": -0.0}, "Al_atom_farthest_off_a_site": {"height_A": 0.17, "neighbours_A": {"Ni": [2.41], "Al": [2.53, 2.58, 2.64, 2.71, 2.73, 2.75, 2.85, 2.94]}, "next_atom_beyond_those_A": 3.14, "Voronoi_volume_A3": 15.6, "from_the_nearest_Al_site_A": 2.09}, "Ni_to_that_A": 2.41, "host_atoms_well_off_their_sites": 1, "over_the_lowest_form_eV": {"r²SCAN": 1.13}}, {"form": "E", "Ni": {"height_A": 0.99, "neighbours_A": {"Al": [2.37, 2.4, 2.42, 2.48, 2.52, 2.62, 2.72, 2.77, 2.86]}, "next_atom_beyond_those_A": 3.57, "Voronoi_volume_A3": 13.8, "from_the_nearest_Al_site_A": 1.04, "moment_muB": -0.0}, "Al_atom_farthest_off_a_site": {"height_A": 0.57, "neighbours_A": {"Ni": [2.48], "Al": [2.53, 2.57, 2.63, 2.75, 2.79, 2.79, 2.91, 2.97, 3.08]}, "next_atom_beyond_those_A": 3.32, "Voronoi_volume_A3": 15.5, "from_the_nearest_Al_site_A": 1.62}, "Ni_to_that_A": 2.48, "host_atoms_well_off_their_sites": 1, "over_the_lowest_form_eV": {"r²SCAN": 1.19}}], "lowest_form_over_the_lowest_state_of_Ni_here_eV": {"r²SCAN": 0.0, "PBEsol": 0.0, "RPBE": 0.0}, "main_hops": [{"hop": 1, "between_forms": ["A", "E"], "atoms_that_move_A": [["Al", 1.64], ["Ni", 1.52]], "Ni_at_the_top": {"height_A": 0.79, "neighbours_A": {"Al": [2.37, 2.4, 2.45, 2.48, 2.48, 2.65, 2.72, 2.78]}, "next_atom_beyond_those_A": 3.14, "Voronoi_volume_A3": 13.9, "moment_muB": -0.0}, "top_over_its_two_ends_eV": {"r²SCAN": [1.2, 0.01]}, "top_over_the_lowest_form_eV": {"r²SCAN": 1.2}}, {"hop": 2, "between_forms": ["A", "C"], "atoms_that_move_A": [["Ni", 2.57], ["Al", 2.34]], "Ni_at_the_top": {"height_A": 1.06, "neighbours_A": {"Al": [2.4, 2.41, 2.42, 2.49, 2.56, 2.61, 2.71, 2.81, 3.02]}, "next_atom_beyond_those_A": 3.63, "Voronoi_volume_A3": 14.2, "moment_muB": -0.0}, "top_over_its_two_ends_eV": {"r²SCAN": [1.21, 0.31]}, "top_over_the_lowest_form_eV": {"r²SCAN": 1.21}}, {"hop": 3, "between_forms": ["D", "B"], "atoms_that_move_A": [["Al", 2.11], ["Ni", 0.85]], "Ni_at_the_top": {"height_A": 0.26, "neighbours_A": {"Al": [2.31, 2.34, 2.35, 2.36, 2.41, 2.43, 2.56]}, "next_atom_beyond_those_A": 3.38, "Voronoi_volume_A3": 13.1, "moment_muB": 0.0}, "top_over_its_two_ends_eV": {"r²SCAN": [0.19, 0.42]}, "top_over_the_lowest_form_eV": {"r²SCAN": 1.32}}], "lowest_route_along_[001]": {"hops_in_a_repeat": 4, "repeat_A": {"[001]": 3.99, "[1-20]": 0.0}, "highest_hop": 2, "migration_barrier_eV": {"r²SCAN": 1.21, "PBEsol": 1.07, "RPBE": 0.95}}, "lowest_route_along_[1-20]": {"hops_in_a_repeat": 5, "repeat_A": {"[001]": 2.0, "[1-20]": 4.47}, "highest_hop": 3, "migration_barrier_eV": {"r²SCAN": 1.32, "PBEsol": 1.15, "RPBE": 1.04}}}], "result": {"in the perfect crystal": {"carried_in_r²SCAN_by": "Ni in place of Al, with one Al vacancy", "activation_energy_eV": {"r²SCAN": 1.75, "PBEsol": 1.63, "RPBE": 1.44}}, "along [001]": {"carried_in_r²SCAN_by": "Ni as an interstitial, or on a site beside an interstitial Al atom", "activation_energy_eV": {"r²SCAN": 1.21, "PBEsol": 1.07, "RPBE": 0.95}}, "along [1-20]": {"carried_in_r²SCAN_by": "Ni as an interstitial, or on a site beside an interstitial Al atom", "activation_energy_eV": {"r²SCAN": 1.32, "PBEsol": 1.15, "RPBE": 1.04}}, "segregation_energy_eV_negative_if_bound": {"r²SCAN": -0.97, "PBEsol": -0.99, "RPBE": -0.84}, "easiest_top_over_the_lowest_state_in_the_perfect_crystal_eV": {"r²SCAN": 0.24, "PBEsol": 0.07, "RPBE": 0.11}, "easiest_direction_less_the_perfect_crystal_eV": {"r²SCAN": -0.54, "PBEsol": -0.56, "RPBE": -0.49}, "agreement": "The methods agree on the sign. In r²SCAN, PBEsol and RPBE the activation energy is lower along the boundary. They span 0.07 eV, or 13% of the largest.", "with_the_segregation_energy_counted": {"about": "That difference plus the segregation energy is the change in the activation energy of the flux of Ni, while it's dilute and in equilibrium with the perfect crystal. A strongly bound one soon fills its sites, and then gains less.", "easiest_direction_less_the_perfect_crystal_eV": {"r²SCAN": -1.51, "PBEsol": -1.55, "RPBE": -1.33}, "agreement": "The methods agree on the sign. In r²SCAN, PBEsol and RPBE that flux has a lower activation energy along the boundary. They span 0.22 eV, or 14% of the largest."}, "log10_rates": {"about": "The common logarithm of (kT/h) exp(−E/kT), per second, with that activation energy as E. The prefactor is assumed, and entropies and correlation are left out, so it may be off by a few powers of ten.", "at_100_C": {"easiest direction": {"r²SCAN": -3.5, "PBEsol": -1.6, "RPBE": 0.1, "spread": 3.6}, "perfect crystal": {"r²SCAN": -10.7, "PBEsol": -9.1, "RPBE": -6.6, "spread": 4.1}}, "at_400_C": {"easiest direction": {"r²SCAN": 4.1, "PBEsol": 5.1, "RPBE": 6.0, "spread": 1.9}, "perfect crystal": {"r²SCAN": 0.0, "PBEsol": 0.9, "RPBE": 2.4, "spread": 2.4}}}}, "structures": {"of": "Ni as an interstitial, or on a site beside an interstitial Al atom, at the boundary, relaxed in r²SCAN", "cell_A": [[9.9866, 4.4662, 0.0], [0.0, 8.9323, 0.0], [0.0, 0.0, 29.5646]], "boundary_at_z_A": 14.78, "symbols": "Al Al Al Al Al Al Al Al Al Al Al Al Al Al Al Al Al Al Al Al Al Al Al Al Al Al Al Al Al Al Al Al Al Al Al Al Al Al Al Al Al Al Al Al Al Al Al Al Al Al Al Al Al Al Al Al Al Al Al Al Al Al Al Al Al Al Al Al Al Al Al Al Al Al Al Al Al Al Al Al Al Al Al Al Al Al Al Al Al Al Al Al Al Al Al Al Al Al Al Al Al Al Al Al Al Al Al Al Al Al Al Al Al Al Al Al Al Al Al Al Al Al Al Al Al Al Al Al Al Al Al Al Al Al Al Al Al Al Al Al Al Al Al Al Al Al Al Al Al Al Al Al Al Al Al Al Al Al Al Al Ni", "lowest_form_A": [[2.0, 0.94, 0.0], [2.0, 3.58, 1.27], [0.0, 1.78, 1.97], [0.0, 1.78, 27.6], [2.0, 3.58, 28.3], [4.0, 5.4, 0.0], [4.0, 8.05, 1.27], [2.0, 6.25, 1.97], [2.0, 6.25, 27.6], [4.0, 8.05, 28.3], [7.99, 5.4, 0.0], [7.99, 8.05, 1.27], [5.99, 6.25, 1.97], [5.99, 6.25, 27.6], [7.99, 8.05, 28.3], [5.99, 9.87, 0.0], [5.99, 12.52, 1.27], [4.0, 10.72, 1.97], [4.0, 10.72, 27.6], [5.99, 12.52, 28.3], [9.99, 9.87, 0.0], [9.99, 12.52, 1.27], [7.99, 10.72, 1.97], [7.99, 10.72, 27.6], [9.99, 12.52, 28.3], [2.0, 0.02, 2.9], [2.0, 2.67, 3.84], [-0.0, 0.9, 4.69], [-0.0, 3.58, 5.59], [2.0, 1.78, 6.49], [0.0, -0.01, 7.38], [-0.0, 2.67, 8.28], [2.0, 0.87, 9.15], [2.0, 3.57, 10.03], [-0.0, 1.78, 10.92], [0.0, 4.44, 11.88], [2.0, 2.7, 12.68], [0.01, 0.86, 13.49], [0.14, 3.48, 14.79], [0.01, 0.87, 16.08], [2.0, 2.71, 16.9], [0.0, 4.45, 17.7], [-0.0, 1.79, 18.65], [2.0, 3.58, 19.55], [2.0, 0.88, 20.42], [-0.0, 2.68, 21.3], [-0.0, -0.0, 22.19], [2.0, 1.78, 23.09], [-0.0, 3.58, 23.98], [-0.0, 0.9, 24.87], [2.0, 2.67, 25.73], [2.0, 0.02, 26.66], [4.0, 4.49, 2.9], [3.99, 7.14, 3.84], [1.99, 5.37, 4.69], [2.0, 8.04, 5.59], [4.0, 6.24, 6.49], [2.0, 4.46, 7.37], [2.0, 7.13, 8.27], [4.01, 5.34, 9.18], [4.01, 8.02, 10.06], [2.0, 6.24, 10.91], [2.0, 8.89, 11.83], [3.99, 7.15, 12.79], [2.0, 5.36, 13.51], [2.01, 7.98, 14.78], [2.0, 5.37, 16.07], [3.99, 7.16, 16.79], [2.0, 8.91, 17.76], [2.0, 6.26, 18.66], [4.0, 8.03, 19.52], [4.01, 5.35, 20.4], [2.0, 7.14, 21.3], [2.0, 4.46, 22.2], [3.99, 6.25, 23.08], [1.99, 8.04, 23.98], [2.0, 5.36, 24.88], [4.0, 7.13, 25.73], [3.99, 4.48, 26.67], [7.99, 4.49, 2.9], [7.99, 7.13, 3.84], [5.99, 5.36, 4.7], [5.99, 8.04, 5.59], [7.99, 6.25, 6.48], [5.99, 4.46, 7.39], [6.0, 7.14, 8.28], [7.99, 5.34, 9.17], [8.0, 8.02, 10.09], [6.01, 6.26, 10.94], [6.01, 8.9, 11.87], [8.01, 7.15, 12.87], [5.99, 5.37, 13.52], [5.97, 8.05, 14.79], [5.98, 5.38, 16.06], [8.02, 7.16, 16.71], [6.01, 8.92, 17.7], [6.0, 6.27, 18.64], [8.0, 8.03, 19.48], [7.99, 5.35, 20.4], [6.0, 7.15, 21.29], [5.99, 4.46, 22.18], [7.99, 6.25, 23.08], [5.99, 8.04, 23.98], [5.99, 5.36, 24.87], [7.99, 7.13, 25.73], [7.99, 4.48, 26.67], [5.99, 8.96, 2.9], [5.99, 11.6, 3.84], [3.99, 9.83, 4.7], [3.99, 12.51, 5.59], [5.99, 10.71, 6.49], [4.0, 8.92, 7.38], [4.0, 11.6, 8.28], [6.0, 9.81, 9.17], [5.99, 12.49, 10.09], [4.0, 10.71, 10.92], [4.0, 13.37, 11.88], [5.97, 11.61, 12.87], [4.0, 9.79, 13.49], [3.87, 12.42, 14.79], [3.99, 9.8, 16.09], [5.97, 11.62, 16.71], [4.0, 13.39, 17.7], [4.0, 10.72, 18.65], [5.99, 12.5, 19.48], [6.0, 9.82, 20.4], [4.0, 11.61, 21.3], [4.0, 8.93, 22.19], [5.99, 10.72, 23.08], [3.99, 12.51, 23.98], [3.99, 9.83, 24.87], [5.99, 11.6, 25.73], [5.99, 8.95, 26.67], [9.99, 8.95, 2.9], [9.98, 11.6, 3.84], [7.99, 9.83, 4.7], [7.99, 12.51, 5.59], [9.98, 10.71, 6.49], [7.99, 8.93, 7.39], [7.98, 11.61, 8.28], [9.98, 9.81, 9.17], [9.98, 12.48, 10.06], [7.98, 10.73, 10.94], [7.97, 13.37, 11.87], [10.0, 11.62, 12.79], [8.0, 9.84, 13.52], [8.02, 12.52, 14.79], [8.0, 9.85, 16.06], [10.0, 11.63, 16.79], [7.97, 13.38, 17.7], [7.98, 10.74, 18.64], [9.98, 12.49, 19.52], [9.98, 9.82, 20.4], [7.98, 11.62, 21.29], [7.99, 8.93, 22.18], [9.98, 10.71, 23.08], [7.98, 12.51, 23.98], [7.99, 9.83, 24.87], [9.99, 11.6, 25.73], [9.98, 8.95, 26.67], [2.0, 1.57, 14.79]], "top_of_the_easiest_route_A": [[2.0, 0.94, 0.0], [2.0, 3.58, 1.27], [0.0, 1.78, 1.97], [0.0, 1.78, 27.6], [2.0, 3.58, 28.3], [4.0, 5.4, 0.0], [4.0, 8.05, 1.27], [2.0, 6.25, 1.97], [2.0, 6.25, 27.6], [4.0, 8.05, 28.3], [7.99, 5.4, 0.0], [7.99, 8.05, 1.27], [5.99, 6.25, 1.97], [5.99, 6.25, 27.6], [7.99, 8.05, 28.3], [5.99, 9.87, 0.0], [5.99, 12.52, 1.27], [4.0, 10.72, 1.97], [4.0, 10.72, 27.6], [5.99, 12.52, 28.3], [9.99, 9.87, 0.0], [9.99, 12.52, 1.27], [7.99, 10.72, 1.97], [7.99, 10.72, 27.6], [9.99, 12.52, 28.3], [2.01, 0.01, 2.9], [2.02, 2.64, 3.84], [0.03, 0.86, 4.69], [0.04, 3.52, 5.6], [2.05, 1.72, 6.49], [0.06, -0.08, 7.38], [0.07, 2.58, 8.28], [2.07, 0.78, 9.16], [2.08, 3.45, 10.07], [0.1, 1.66, 10.95], [0.1, 4.29, 11.89], [2.12, 2.55, 12.79], [0.26, 0.68, 13.52], [0.09, 3.39, 14.84], [-1.58, 1.18, 15.24], [1.99, 2.85, 16.79], [-0.07, 4.58, 17.72], [-0.05, 1.83, 18.38], [1.9, 3.63, 19.5], [1.91, 0.97, 20.38], [-0.06, 2.73, 21.25], [-0.05, 0.06, 22.17], [1.95, 1.83, 23.08], [-0.04, 3.62, 23.96], [-0.03, 0.93, 24.86], [1.98, 2.69, 25.72], [1.99, 0.03, 26.66], [4.0, 4.47, 2.9], [4.01, 7.11, 3.84], [2.02, 5.32, 4.7], [2.04, 7.99, 5.59], [4.04, 6.18, 6.48], [2.06, 4.39, 7.38], [2.06, 7.06, 8.28], [4.07, 5.25, 9.17], [4.09, 7.91, 10.06], [2.08, 6.13, 10.93], [2.13, 8.75, 11.83], [4.1, 7.01, 12.82], [2.1, 5.2, 13.52], [2.11, 7.99, 14.76], [1.85, 5.51, 16.06], [3.95, 7.24, 16.78], [1.97, 8.99, 17.75], [1.9, 6.37, 18.63], [3.93, 8.12, 19.52], [3.91, 5.41, 20.4], [1.94, 7.22, 21.29], [1.94, 4.52, 22.18], [3.94, 6.3, 23.08], [1.96, 8.09, 23.97], [1.96, 5.4, 24.87], [3.97, 7.16, 25.72], [3.98, 4.5, 26.66], [8.0, 4.47, 2.9], [8.01, 7.11, 3.84], [6.02, 5.32, 4.69], [6.03, 7.99, 5.59], [8.04, 6.18, 6.49], [6.05, 4.39, 7.38], [6.06, 7.05, 8.27], [8.07, 5.24, 9.17], [8.08, 7.91, 10.06], [6.09, 6.12, 10.94], [6.08, 8.75, 11.85], [8.11, 6.97, 12.79], [6.1, 5.2, 13.53], [6.05, 7.94, 14.78], [5.83, 5.42, 16.09], [7.81, 7.37, 16.99], [5.86, 9.05, 17.72], [5.87, 6.36, 18.69], [7.93, 8.13, 19.58], [7.95, 5.44, 20.39], [5.93, 7.22, 21.31], [5.94, 4.52, 22.18], [7.95, 6.3, 23.08], [5.95, 8.09, 23.99], [5.96, 5.4, 24.87], [7.97, 7.16, 25.72], [7.98, 4.5, 26.67], [6.0, 8.94, 2.9], [6.01, 11.57, 3.84], [4.02, 9.79, 4.69], [4.03, 12.46, 5.59], [6.04, 10.65, 6.49], [4.05, 8.85, 7.38], [4.06, 11.52, 8.27], [6.06, 9.71, 9.16], [6.08, 12.39, 10.06], [4.07, 10.6, 10.9], [4.09, 13.27, 11.85], [6.05, 11.46, 12.7], [4.13, 9.69, 13.48], [4.1, 12.46, 14.73], [3.84, 9.92, 16.02], [5.92, 11.68, 16.77], [3.88, 13.49, 17.72], [3.93, 10.83, 18.64], [5.91, 12.58, 19.51], [5.94, 9.9, 20.4], [3.93, 11.67, 21.29], [3.94, 8.99, 22.18], [5.94, 10.77, 23.08], [3.96, 12.55, 23.98], [3.96, 9.86, 24.87], [5.97, 11.62, 25.73], [5.98, 8.96, 26.67], [10.0, 8.94, 2.9], [10.01, 11.57, 3.84], [8.02, 9.79, 4.7], [8.03, 12.46, 5.59], [10.03, 10.65, 6.49], [8.04, 8.85, 7.38], [8.06, 11.52, 8.28], [10.06, 9.71, 9.17], [10.07, 12.37, 10.07], [8.08, 10.58, 10.92], [8.11, 13.23, 11.88], [10.07, 11.44, 12.8], [8.07, 9.59, 13.5], [7.87, 12.09, 14.57], [7.96, 9.89, 16.07], [9.9, 12.04, 16.57], [7.84, 13.49, 17.75], [7.93, 10.82, 18.62], [9.91, 12.59, 19.47], [9.93, 9.91, 20.39], [7.93, 11.69, 21.28], [7.94, 9.0, 22.21], [9.94, 10.77, 23.08], [7.95, 12.55, 23.98], [7.96, 9.86, 24.88], [9.96, 11.62, 25.72], [9.98, 8.96, 26.66], [0.82, 0.98, 15.85]]}, "run_times": ["search for forms and paths on the learned potential PET-MAD, 30 runs (107 to 161 atoms): 2 to 2,309 s each on 8 vCPUs (AMD EPYC, Intel Xeon).", "search for forms and paths on the learned potential PET-MAD, 2 runs (159 to 161 atoms): 4,850 to 5,046 s each on 16 vCPUs (AMD EPYC).", "r²SCAN relaxations of forms, paths and saddles in the DFT code, 81 runs (107 to 161 atoms): 74 to 2,074 s each on 8 vCPUs (AMD EPYC).", "r²SCAN single point, with a search for lower electronic states, in the DFT code, 13 runs (107 to 160 atoms): 16 to 27 s each on one H200.", "PBEsol stresses of the perfect crystal, for its lattice, in the DFT code (1 atoms): 4 s on 16 vCPUs (AMD EPYC).", "PBEsol single point, with a search for lower electronic states, in the DFT code, 3 runs (107 to 160 atoms): 13 to 25 s each on one H100.", "RPBE stresses of the perfect crystal, for its lattice, in the DFT code (1 atoms): 4 s on 16 vCPUs (AMD EPYC).", "RPBE single point, with a search for lower electronic states, in the DFT code, 5 runs (107 to 160 atoms): 14 to 23 s each on one H100.", "r²SCAN relaxations of forms, paths and saddles in the DFT code, in which at least one calculation stopped for want of memory, 2 runs: 589 to 1,445 s each on 8 vCPUs (AMD EPYC).", "r²SCAN relaxations of forms, paths and saddles in the DFT code, 2 runs (159 atoms): 276 to 2,227 s each on 16 vCPUs (AMD EPYC, Intel Xeon).", "r²SCAN single point, with a search for lower electronic states, in the DFT code, 5 runs (108 to 159 atoms): 22 to 30 s each on one H100.", "PBEsol single point, with a search for lower electronic states, in the DFT code, 11 runs (107 to 161 atoms): 12 to 24 s each on one H200.", "RPBE single point, with a search for lower electronic states, in the DFT code, 9 runs (107 to 161 atoms): 12 to 27 s each on one H200.", "r²SCAN single point, with a search for lower electronic states, in the DFT code, 8 runs (161 atoms): 137 to 198 s each on 32 vCPUs (AMD EPYC).", "r²SCAN single point, with a search for lower electronic states, in the DFT code (160 atoms): 271 s on 16 vCPUs (AMD EPYC).", "PBEsol single point, with a search for lower electronic states, in the DFT code (160 atoms): 141 s on 16 vCPUs (AMD EPYC).", "RPBE single point, with a search for lower electronic states, in the DFT code (160 atoms): 135 s on 16 vCPUs (AMD EPYC).", "r²SCAN single point, with a search for lower electronic states, in the DFT code (108 atoms): 136 s on 8 vCPUs (AMD EPYC).", "PBEsol single point, with a search for lower electronic states, in the DFT code (108 atoms): 45 s on 8 vCPUs (AMD EPYC).", "RPBE single point, with a search for lower electronic states, in the DFT code (108 atoms): 45 s on 8 vCPUs (AMD EPYC)."]}